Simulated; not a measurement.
{"film": "amorphous In–Ga–Zn oxide (In:Ga:Zn = 1:4:1)", "defect": "one F in place of an O", "series": "F atoms in place of O in amorphous In–Ga–Zn oxide (In:Ga:Zn = 1:4:1), from site to site", "method": "Plane-wave PAW DFT in our DFT code, at the one k-point (¼, ¼, ¼) and at the film's own fixed lattice. r²SCAN found the structures, with the middle of a smooth cutoff at 330 eV in the searches and then at 540 eV. HSE06, DD-PBE0 and HISS are single points at those structures, at 510 eV. DD-PBE0 has 1/ε∞ = 0.294 of exact exchange, by the film's calculated ε∞, and HISS is a double range-separated hybrid. An even number of electrons was relaxed without spin, and then tested for a lower magnetic state in r²SCAN, but not in the hybrids. \"HSE06, relaxed\" is no single point, but has each structure converged again in HSE06. At each charge DFT relaxed starting structures about the site. Where a first round of those gave a form of the wanted sort, with an even number of electrons, a learned potential proposed more. The lowest form of that sort was taken, which needn't be the lowest in the cell. Where hops were searched, it then settled, step by step, into any lower minimum that it reaches with its charge kept, either over less than 0.2 eV or, if that minimum is no hop away, by a way no higher than its lowest hop. The film wasn't annealed about it. At +1 it's the ion F⁻ at the chosen O's site, or within 2.5 Å of it. At −1, r²SCAN searched for a form that traps two further electrons on metals, of which one lies within 4.2 Å of that site or of the ion. Where there is none, or the level (+1/−1) lies over the conduction edge, it's a shallow donor as far as this search shows, and any such trap is at most metastable. Its starts had the ion at or beside its site, so that form and level are for an ion that has had no time to diffuse away. Parting into a neutral vacancy and a distant ion is often lower, and is estimated apart, where both were calculated. That adds the vacancy's formation energy to that of the added ion that is its cell's lowest in r²SCAN, with no interaction or barrier. Charge 0 wasn't searched, since all three traps of one electron that we tested gave it to the band in a larger cell. A hop moves the defect by over 1.5 Å, or changes which anions are bonded to each other. It keeps its charge all the way, and in r²SCAN has a barrier back of at least 0.15 eV. Ways on which the charge leaves for a band weren't aimed at, and don't count. A move of under 2.5 Å counts only if the ion both loses a metal and gains one. Changing places with an O was hardly searched. A hop may only cross the void that it's in, and leaving that can take several times as much, so the lowest doesn't show how mobile it is. Its hops were aimed at places between the film's atoms. Most leave its own site vacant, though an O may move in. Those by way of a second vacancy, which may be far lower, weren't searched. A hop's barrier is r²SCAN's highest saddle over the start, with no zero-point energy or correction for images. Where it has several, those within 0.1 eV of that one were tested too, and some lower ones, as where its prefactor is large. Its rate adds the waiting time over any of them that lengthens the wait by a quarter or more in some method. An untested one may still be the slowest. A rate is along that one way, and counts no time in any minimum but the start. A hop's end may fall further. A single hop may be undone, so these aren't the activation energies of diffusion. Climbing-image nudged elastic bands (NEBs) ran towards the likeliest neighbouring minima. A saddle was sought at each hump, and any that converged was relaxed down both sides, until saddles, or NEBs with no hump, joined the two ends, or a few rounds had run. The lowest hops found are given, with each sort of end in turn. Rates are from harmonic transition-state theory with quantum modes and no thermal expansion, times Skodje and Truhlar's tunnelling factor for a parabolic barrier. A prefactor is one saddle's rate divided by exp(−barrier/kT), so it includes the zero-point energy, which the barrier leaves out. Every method's rate has r²SCAN's prefactor, in which any other mode within 15 cm⁻¹ of zero counts as 15. The modes are the whole cell's, at the lower cutoff. Structures and charges are r²SCAN's. A way that was still unjoined after a few rounds of NEBs was dropped, unless those put it under every joined hop, in which case more were run. In, Ga and Zn count as bonded to O, F or N within 2.65, 2.35 and 2.5 Å, and to Cl within 0.35 more. Two anions are bonded within 2.1 Å, or 2.3 with Cl. A metal's count of O leaves out an added O₂. Its bond to O is broken or made if it passes that length by 0.15 Å on both sides.", "film's_making": "The film is modelled by 8 cubic, periodic and stoichiometric cells of 174 atoms, with no surface and no hydrogen of their own. A learned potential cooled each from a melt, at 10 K/ps from 1,900 to 700 K, at no pressure. r²SCAN relaxed the cells to zero pressure, though a cube keeps a shear stress of about 1 GPa, and aged them: it put a vacancy (neutral, and +2) or a proton at each O, or a hydride beside each metal atom, relaxed, undid that and relaxed again, and kept any form that was over 0.04 eV lower with no O–O or metal–metal bond. A wider search can still find lower ones. A sputtered or ALD film isn't made so, and its structure may differ.", "known_errors": "At 14 sites of seven such defects in two compositions, r²SCAN's search was repeated with about twice the starts and paths. Two, of F and Cl in an O's place, found lower starts and hadn't ended. Of the others' 14 lowest barriers, eight stayed within 0.05 eV, and six fell, by 3 to 23%, so a lower hop is often missed. Converged again in cells four times as large, in r²SCAN at the lower cutoff, 13 barriers moved by 0.06 eV (root mean square; 4% of their mean), and one of them by about 20%. Another, which moves 26 atoms, didn't converge there. At the same structures, 94 r²SCAN barriers, none of them O₂'s, differed in VASP by 0.05 eV (root mean square; 4% of their mean), and the oxide ion's by 9%. Against the RPA at the same structures, 131 barriers of F, Cl, N₂ and the oxide ion differed by 8% in r²SCAN, 4% in HSE06, 5% in DD-PBE0 and 14% in HISS (root mean squares, over their mean of 1.3 eV). These defects' prefactors weren't tested, and nor was the harmonic approximation.", "lab_check": "We know of no measured barrier or rate that is surely this defect's, so these values are unchecked.", "cell": {"atoms": "In12 Ga48 Zn12 O102", "side_Å": 12.91, "film's_density_g/cm³": 5.53}, "site": "cell 1, site 158 (InGa2), an O that was chosen at random, apart from its cell's others", "charges": [{"charge": "+1", "start": {"it_is": "a fluoride ion", "its_anions": [{"atom": "F", "its_metals_(and_how_many_O_each_has)": "Ga at 1.98 Å (4 O), Ga at 2.15 Å (4 O)", "Bader_charge_e": -0.8}]}, "search": "18 relaxations at neighbouring places, 6 NEBs and 5 saddles, some of which may be the same", "hops": [{"hop": "F moves to another place", "its_move_Å": 3.04, "its_metals": {"kept": "none", "lost": "Ga2", "gained": "Ga2"}, "from_its_site_at_the_start_and_the_end_Å": [0.3, 3.1], "an_O_ends_within_1_Å_of_where_it_was": false, "saddles_on_the_way": 1, "film's_change": {"furthest_move": "F by 3.04 Å", "move_over_0.5_Å": "1 F, 2 Ga and 2 O", "bonds_broken": "2 Ga–O and 2 Zn–O", "bonds_made": "1 Ga–O and 1 Zn–O"}, "saddle": {"its_unstable_mode_moves_most": "F", "its_anions": [{"atom": "F", "its_metals_(and_how_many_O_each_has)": "Ga at 1.91 Å (4 O)", "Bader_charge_e": -0.8}], "atoms_within_3.5_Å_of_the_moving_F_xyz": "F 0.00 0.00 0.00; Ga -0.61 -0.79 -1.62; O -2.20 -1.14 -0.58; Ga -1.66 -1.64 1.14; Ga 2.21 0.36 -1.33; O 0.87 0.01 -2.58; O 0.31 -2.42 -1.24; O 2.62 -0.91 -0.02; O 0.19 1.53 2.59; O -2.36 -0.17 2.00; O -1.89 1.22 -2.15; In -3.06 0.73 -0.34; O 2.44 2.01 -0.63; Ga 2.07 -2.62 -0.58", "imaginary_wavenumber_cm⁻¹": 123}, "end": {"it_is": "a fluoride ion", "its_anions": [{"atom": "F", "its_metals_(and_how_many_O_each_has)": "Ga at 1.91 Å (4 O), Ga at 2.05 Å (4 O)", "Bader_charge_e": -0.78}]}, "end_over_the_start_eV": {"r²SCAN": 1.16, "HSE06": 1.2, "DD-PBE0": 1.23, "HISS": 1.32, "HSE06, relaxed": 1.2}, "barrier_eV": {"r²SCAN": 1.39, "HSE06": 1.46, "DD-PBE0": 1.51, "HISS": 1.63, "HSE06, relaxed": 1.46}, "barrier's_range_across_methods": {"eV": 0.25, "percent_of_their_mean": 17}, "zero-point_change_eV": -0.03, "rates": {"100 °C": {"prefactor_THz": 22.0, "log10_of_the_rate_per_second": {"r²SCAN": -5.4, "HSE06": -6.4, "DD-PBE0": -7.1, "HISS": -8.7, "HSE06, relaxed": -6.3}, "range_in_decades": 3.3}, "250 °C": {"prefactor_THz": 20.0, "log10_of_the_rate_per_second": {"r²SCAN": -0.1, "HSE06": -0.8, "DD-PBE0": -1.3, "HISS": -2.4, "HSE06, relaxed": -0.7}, "range_in_decades": 2.4}, "400 °C": {"prefactor_THz": 19.0, "log10_of_the_rate_per_second": {"r²SCAN": 2.9, "HSE06": 2.3, "DD-PBE0": 1.9, "HISS": 1.0, "HSE06, relaxed": 2.4}, "range_in_decades": 1.8}}}], "barriers_of_the_other_hops_that_were_found,_in_r²SCAN_at_the_lower_cutoff_eV": [2.31, 2.57]}], "note_on_the_runs": "A run of rough relaxations has up to four, with the time of all and the steps of the longest.", "run_times": ["rough r²SCAN relaxations of a search, in our DFT code, 5 runs (174 atoms): 432 to 1,835 s each on 4 vCPUs (AMD EPYC, Intel Xeon).", "rough r²SCAN bands, with their saddles and descents, in our DFT code, 6 runs (174 atoms): 635 to 3,136 s each on 4 vCPUs (AMD EPYC, AMD EPYC 9755).", "r²SCAN saddle search and single point, in our DFT code (174 atoms): 274 s on 8 vCPUs (AMD EPYC 9755).", "single points in HSE06, DD-PBE0, HISS, with the search for lower states, in our DFT code, 2 runs (174 atoms): 40 to 49 s each on one H100.", "HSE06 saddle search and single point, in our DFT code (174 atoms): 31 s on one H100.", "r²SCAN relaxation and single point, in our DFT code (174 atoms): 212 s on 8 vCPUs (AMD EPYC).", "HSE06 relaxation and single point, in our DFT code (174 atoms): 26 s on one H100.", "the whole cell's rough r²SCAN force constants, by finite differences, in our DFT code, 2 runs (174 atoms): 223 to 243 s each on one H100."]}